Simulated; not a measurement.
{"property": "local vibrational modes of a defect", "host": "wurtzite AlN", "formula": "AlN", "defect": "Ca on a site of Al paired with an interstitial H", "symbol": "Ca_Al–H_i", "charge": "+1", "space_group_of_the_host": "P6_3mc", "series": ["Local modes of an interstitial H paired with another defect, in wurtzite AlN", "Local modes of Ca_Al–H_i in wurtzite AlN, by charge", "Local modes of Ca_Al–H_i(+1) across hosts"], "method": "Every value is calculated by DFT, and not measured, in the plane-wave PAW program VASP 6.6.1, and is in the meta-GGA r²SCAN unless it's under another method's name. The cell has 72 sites, on the lattice of r²SCAN in our DFT code, with one mean-value k-point, a cutoff of 500 eV and the PAW files Al, Ca_sv_GW, H_GW and N_GW_new. Its charge has a uniform background, and its forces no correction for that. Each run began with a rough one in PBEsol, from neutral atoms, whose mismatch in charge can set off a BRMIX warning there. The form and spin that it starts from were the lowest at this charge in HSE06, in a search of many sites, shapes and spins in our DFT code, on an earlier build, in which this charge is stable for some Fermi levels. That leaves out states whose carrier spreads into the host's bands. Such a search misses a lower form in about 4% of cases. r²SCAN relaxed that start, and moved the light atom (H#1) by ±0.02 Å along three axes. The other force constants began as the perfect supercell's in r²SCAN, with guessed springs for new bonds. Those that a local mode needs were then calculated, by further moves along it, until at least 95% of it lay along calculated moves. That analysis is by our own code. To compare methods, the screened hybrid HSE06 and the GGAs PBEsol and RPBE were each set to relax the defect in that cell, and to move it there along the highest of those modes, up to three (only the highest of a degenerate set), allowing for a small change in their shape. All keep that one lattice. Each method's own would change its values. A stretch's anharmonic levels solve Schrödinger's equation on r²SCAN's curve along that mode alone. That leaves out its coupling to bends, rotation and the neighbours' own motion, which matters most for H between two atoms or in a strong hydrogen bond. There is no dispersion term, spin–orbit coupling, temperature or zero-point expansion of the lattice.", "lab_check": "For modes of H, r²SCAN passed a check against 43 measured lines, mostly stretches, in Si, Ge, III–V and II–VI compounds and oxides. Taking the anharmonic fundamental where one is given, it was 3.3% off on average and 12% at worst, and its changes between defects in one host were 15% off, with the right sign in all 61 that were over 3%. Ten of those stretches have only a harmonic value, which was 5% too high on average. With the same anharmonic shifts, HSE06 was about 4% off (mostly too high), PBEsol 6% (mostly too low) and RPBE 3%. Over both H and heavier atoms, 45 isotope shifts were 4.6% off. Most of the measured lines were read in abstracts, reviews and tables, and no mode in a gap of the host's bands was among them.", "known_error": "In 95 defects in oxides, nitrides and other crystals with wide gaps, a cell of about twice this size changed local modes by 0.5% on average and 2.6% at most, but for one that relaxed otherwise. A 2×2×2 k-mesh changed those of about 120 defects by 0.2% on average and 3% at most. Harder PAW files at 950 eV changed 115 defects' modes by 0.5% on average and 7% at most. Moving every atom changed three defects' by at most 0.2%. A mode near a band's edge can count as local in one cell and not in another, and one can be missed if it's weakly localised, above all in a gap, or if it lies mostly on a displaced neighbour. Under 1,000 cm⁻¹ HSE06's values, which come from its forces, are now and then rough. ", "definitions": "A local mode here lies outside the perfect crystal's phonon bands (over 1% above their top, or in a gap and 2.5% clear of them), and has at least 30% of its kinetic energy on the light atoms and their neighbours. The defect's other atoms may have modes of their own, which are given apart, and only where they were calculated and lie over 2% above the bands. The point group is that of the atoms within about 3 Å of the defect, to 0.05 Å. Modes that it makes degenerate are given as one, at their mean, since the cell's shape and its k-points can split them, and can lower the point group too. Wavenumbers are harmonic unless they're called anharmonic, and are for each element's commonest isotope. Whether a mode shows in infrared absorption or Raman scattering isn't calculated. A light atom's force constants and own wavenumbers are with every other atom held, along its three principal axes, and aren't lines of a spectrum. Its quartiles are those of the wavenumbers among which its kinetic energy along that axis is shared once all atoms move. Inside the host's bands these are rough, since they rest mostly on the perfect crystal's force constants, and are no sharp lines. A small v is a vacancy.", "notes": ["PBEsol has no values, as its electrons didn't keep one state with a gap."], "structure_in_r²SCAN": {"shape": "One Ca lies on a 4-fold site of Al, with 5 N at 2.17 to 2.88 Å. One H lies between the sites, with 1 N at 1.02 Å. Those two atoms are 3.25 Å apart.", "point_group": "C1", "atoms_Å": {"H#1": "0.000 0.000 0.000", "N#2": "-0.837 -0.497 0.315", "Ca#3": "-2.657 -1.626 0.929", "N#4": "0.382 2.023 0.464", "N#5": "-2.729 -3.773 0.335"}, "largest_force_left_eV/Å": 0.004}, "electrons_in_r²SCAN": {"net_spin_μB": 1, "moments_in_the_atoms'_spheres_μB": {"Ca#3": 0.05, "N#5": 0.51}, "least_gap_within_one_spin_at_the_k_point_eV": 0.42, "energies_of_other_net_spins_above_it_unrelaxed_eV": {"3 μB": 5.47}}, "top_of_the_host's_phonon_bands_in_r²SCAN": "898 cm⁻¹, from the force constants of a perfect cell of 160 sites. Those lack the long-range field of the longest longitudinal optical waves, which may lie higher, or in a gap. Without that field a gap among the optical bands can also close, and a mode in it then isn't listed.", "local_modes": [{"r²SCAN_wavenumber_cm⁻¹": 3339, "degeneracy": 1, "lies": "272% above the host's phonon bands", "motion": "It mainly stretches N#2–H#1.", "shares_of_its_kinetic_energy": {"H#1": 0.94, "N#2": 0.06}, "moves_for_a_longest_of_1": {"H#1": "0.81 0.48 -0.32", "N#2": "-0.06 -0.03 0.02"}, "changes_of_bonds_with_those_moves": {"H#1–N#2": 1.07}, "direction_of_H#1's_move": "71° from the c axis", "isotopes_in_r²SCAN": [{"change": "D in place of H at H#1", "wavenumber_cm⁻¹": 2436, "shift_cm⁻¹": -903.6, "ratio_of_H's_to_D's": 1.371}, {"change": "¹⁵N in place of ¹⁴N at N#2", "wavenumber_cm⁻¹": 3332, "shift_cm⁻¹": -6.8}], "anharmonic_in_r²SCAN": {"fundamental_cm⁻¹": 3181, "change_from_the_harmonic_%": -4.7, "first_overtone_cm⁻¹": 6199, "fundamental_with_D_cm⁻¹": 2352, "ratio_of_H's_to_D's": 1.353, "change_in_N#2–H#1_in_Å_and_energy_in_eV": ["-0.264 2.584", "-0.132 0.455", "0.000 0.000", "0.132 0.253", "0.264 0.779", "0.396 1.366", "0.527 1.918"]}, "by_method_cm⁻¹": {"r²SCAN": 3339, "HSE06": 3374, "RPBE": 3237}, "methods'_range_as_%_of_their_mean": 4.1}, {"r²SCAN_wavenumber_cm⁻¹": 1050, "degeneracy": 1, "lies": "17% above the host's phonon bands", "motion": "H#1 moves across its bond to N#2: a bend, or wag.", "shares_of_its_kinetic_energy": {"H#1": 0.91, "N#2": 0.03}, "moves_for_a_longest_of_1": {"H#1": "0.28 0.16 0.95"}, "direction_of_H#1's_move": "19° from the c axis", "isotopes_in_r²SCAN": [{"change": "D in place of H at H#1", "no_value": "It then mixes with other modes, or no longer counts as local."}], "by_method_cm⁻¹": {"r²SCAN": 1050, "HSE06": 1065, "RPBE": 1024}, "methods'_range_as_%_of_their_mean": 4.0}, {"r²SCAN_wavenumber_cm⁻¹": 1006, "degeneracy": 1, "lies": "12% above the host's phonon bands", "motion": "H#1 moves across its bond to N#2: a bend, or wag.", "shares_of_its_kinetic_energy": {"H#1": 0.85, "N#2": 0.03}, "moves_for_a_longest_of_1": {"H#1": "-0.51 0.86 0.00", "N#2": "0.03 -0.05 0.00"}, "direction_of_H#1's_move": "90° from the c axis", "isotopes_in_r²SCAN": [{"change": "D in place of H at H#1", "no_value": "It then mixes with other modes, or no longer counts as local."}], "by_method_cm⁻¹": {"r²SCAN": 1006, "HSE06": 1022, "RPBE": 993}, "methods'_range_as_%_of_their_mean": 3.0}], "light_atoms_in_r²SCAN": [{"atom": "H#1", "neighbours_Å": {"N#2": 1.023}, "nearest_N_O_or_F_that_it_faces": "N#4, at 2.11 Å from it and 2.80 Å from N#2, with an angle of 123° at the H", "principal_axes": [{"axis": "-0.81 -0.48 0.32", "force_constant_eV/Å²": 38.8, "own_wavenumber_cm⁻¹": 3237, "quartiles_cm⁻¹": [3340, 3340, 3340]}, {"axis": "0.28 0.16 0.95", "force_constant_eV/Å²": 3.84, "own_wavenumber_cm⁻¹": 1017, "quartiles_cm⁻¹": [1050, 1050, 1050]}, {"axis": "-0.51 0.86 0.00", "force_constant_eV/Å²": 3.41, "own_wavenumber_cm⁻¹": 959, "quartiles_cm⁻¹": [1010, 1010, 1010]}], "harmonic_zero_point_energy_saved_by_D_meV": 92}], "bonds_by_method_Å": {"H#1–N#2": {"r²SCAN": 1.023, "HSE06": 1.023, "RPBE": 1.033}, "H#1···N#4": {"r²SCAN": 2.11, "HSE06": 2.108, "RPBE": 2.118}}, "host_crystal": {"primitive_cell_Å": ["3.1071 0.0000 0.0000", "-1.5536 2.6908 0.0000", "0.0000 0.0000 4.9789"], "supercell_matrices": {"72 sites": [[-3, -1, -1], [3, 1, -1], [0, -3, 1]]}}, "run_times": ["r²SCAN relaxation, force constants and local modes, in VASP, in the small cell (73 atoms): 1,971 s on 16 vCPUs (AMD EPYC).", "HSE06 relaxation and displacements, in VASP, in the small cell (73 atoms): 1,310 s on 32 vCPUs (AMD EPYC).", "PBEsol relaxation and displacements, in VASP, in the small cell (73 atoms): 632 s on 16 vCPUs (AMD EPYC).", "RPBE relaxation and displacements, in VASP, in the small cell (73 atoms): 578 s on 16 vCPUs (Intel Xeon).", "r²SCAN single point at another spin, in VASP, in the small cell (73 atoms): 154 s on 16 vCPUs (Intel Xeon)."]}